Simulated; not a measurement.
{"formula": "Ca2Ni3N2", "space_group": "Cmce", "property": "orbital make-up of the electronic states", "method": {"name": "r²SCAN, with Löwdin's projections of the states", "program": "our DFT code", "known_error": "In our tests on 61 crystals, our DFT code and VASP agreed within 0.05 eV on a centre and 1 point on a share nine times in ten, but another choice of orbitals often changes a share by 10 to 60% of itself, and typically moves a centre by 0.1 eV, or by 0.3 for an early metal's d and 0.7 for a metal's p."}, "notes": ["Our DFT code projects the states on free atoms' orbitals, made orthogonal by Löwdin's method, and our own script averages over energy, so counts and shares are approximate.", "A shell's centre is the mean energy of the middle 80% of its filled states, over all its element's atoms, and its marks are the means around their 10% and 90% points. Its count includes its share of the bonds, so a formally empty shell has one too.", "What a shell has below the lowest energy that is counted, as in the 2s bands of N, O and F, is left out, so its count can be short.", "Energies are from the Fermi level, and states are counted down to −12 eV. A shell may have gaps between its marks, so its centre is a mean and needn't be a level. Weight in a distant band can pull a mark far out, and the centre too.", "Densities of states are of both spins, and are converged to about 5%, except beside narrow peaks and in dips. Those at the Fermi level are averaged over about 0.1 eV, so beside a steep edge they take in its tail.", "The rest of the states lies in shells that aren't named, such as most elements' outer s, or in no orbital, as between the atoms. Most metals' empty p shells aren't projected on, so their neighbours' counts and shares take in part of that weight.", "The empty d shell of Ca is projected on for the shares, and not for the counts.", "The d shell of Ca is wide enough to take in part of the neighbours' states, so its weight at the Fermi level can be too high.", "The remaining notes are on the crystal's structure and ground state.", "r²SCAN can give a metal moments that are too large, or that the real one lacks, and can choose the wrong order."], "caution": "The crystal's structure or ground state is in some doubt; see the notes after the results.", "values": {"filled_shells": {"Ni 3d": {"electrons_per_atom": 8.7, "centre_eV": -1.96, "lower_mark_eV": -4.4, "upper_mark_eV": -0.8}, "N 2p": {"electrons_per_atom": 4.5, "centre_eV": -4.85, "lower_mark_eV": -6.7, "upper_mark_eV": -1.5}}, "states_at_the_fermi_level_per_eV_per_atom": 0.37, "mean_states_per_eV_per_atom_in_ranges_from_the_fermi_level": {"−1.5 to 0 eV": 0.99, "−0.3 to 0 eV": 0.48, "0 to 0.3 eV": 0.23, "0 to 1.5 eV": 0.38}, "shares_at_the_fermi_level_percent": {"Ni 3d": 59, "N 2p": 22, "Ca 3d": 11, "the rest": 8}, "states_at_the_fermi_level_per_eV_per_atom_of_its_element": {"Ca 3d": 0.15, "Ni 3d": 0.51, "N 2p": 0.28}}, "structure": {"cell": {"a": 7.106, "b": 9.016, "c": 6.75}, "sites": [["Ca", "8f", 0, 0.1704, 0.4053], ["Ni", "4a", 0, 0, 0], ["Ni", "8e", 0.25, 0.4186, 0.25], ["N", "8f", 0, 0.0785, 0.7452]], "relaxed_in": "r²SCAN", "starting_structure": "a guess, made by putting other elements into another crystal's structure, and relaxing or resizing it with learned potentials"}, "ground_state": {"method": "r²SCAN", "program": "our DFT code", "energy_above_hull_meV_per_atom": 56, "magnetic_order": "antiferromagnetic", "kind_of_order_is_decided_in_this_method": false}, "notes_on_the_results": {"notes": ["Within 1.5 eV of the Fermi level the density of states, per eV and atom and averaged over about 0.1 eV, is highest (2.16) at the lower end of that range. Within 1.5 eV of the Fermi level it is lowest (0.14) at +0.35 eV.", "The remaining notes are on the crystal's structure and ground state.", "The magnetic order is undecided, since the lowest states are too close to rank with confidence.", "Without a U, r²SCAN may turn an insulating nitride with moments into a metal: in our tests HSE06 opened a gap of over 0.3 eV in 12 of 40 such metals."]}, "run_times": {"this_property": ["Our DFT code, r²SCAN single point with density of states, 2 runs (28 atoms, 120 k-points, 800-point k-mesh for the density of states, spin-polarised): 3.6 to 4.0 min each on 16 vCPUs (Intel Xeon).", "Of these, the runs added for the analysis of the shells (methods run: r²SCAN) used 64 vCPU-minutes.", "Of these, the runs added for the analysis of the Fermi level (methods run: r²SCAN) used 58 vCPU-minutes.", "A calculation may also rest on runs that weren't added for it."]}}